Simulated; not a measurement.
{"formula": "AuAl5Te8", "space_group": "P-42m", "property": "infrared spectrum", "method": {"name": "r²SCAN+rVV10, from the harmonic vibrations at Γ and the Born charges, with the response to a field in r²SCAN", "program": "dft", "known_error": "In our tests of r²SCAN on 200 measured infrared and Raman lines of 41 crystals, half of the frequencies were within 1.6% and nine in ten within 7%, soft ones worst, but no intensity was compared with a measurement."}, "notes": ["By symmetry, the optical modes are 5A1 + 3B1, seen in Raman spectra alone; 6B2 + 11E, seen in both Raman and infrared spectra; and 3A2, seen in neither.", "Only a few kinds of bond are examined in naming a mode's motion, so it may also stretch others.", "The lines are at their harmonic, transverse frequencies. Stability away from Γ wasn't calculated. Intensities are areas, averaged over directions and for a mole of the formula as it's written. A relative one has the largest as 100, and is null where symmetry forbids the line. Brackets give the direction of the field that is absorbed. Only the main shares of the kinetic energy are given.", "The values leave out spin–orbit coupling.", "The remaining notes are on the crystal's structure and ground state.", "Without spin–orbit coupling, a narrow gap in r²SCAN+rVV10 of a compound of Sb, Te, Hg or Tl can be too wide as well as too narrow."], "structure": {"cell": {"a": 5.936, "c": 12.207}, "sites": [["Au", "1a", 0, 0, 0], ["Al", "1b", 0.5, 0.5, 0.5], ["Al", "4m", 0, 0.5, 0.2493], ["Te", "4n", 0.2324, 0.2324, 0.3861], ["Te", "4n", 0.2703, 0.2703, 0.8759]], "relaxed_in": "r²SCAN+rVV10", "starting_structure": "a guess, made by putting other elements into a structure that a learned potential had relaxed, and scaling its cell"}, "values": {"infrared_active_lines": 17, "strongest_line_cm-1": 304, "its_intensity_km_per_mol": 1568, "total_intensity_km_per_mol": 4035, "highest_polar_longitudinal_frequency_cm-1": 365, "lines": [{"frequency_cm-1": 29, "symmetry": "E (⊥ c)", "relative_intensity": 0, "raman_active": true, "kinetic_energy": "Au 51%, Te 44%"}, {"frequency_cm-1": 35, "symmetry": "B2 (∥ c)", "relative_intensity": 0, "raman_active": true, "kinetic_energy": "Au 65%, Te 34%"}, {"frequency_cm-1": 54, "symmetry": "E (⊥ c)", "relative_intensity": 0, "raman_active": true, "kinetic_energy": "Te 81%, Al 17%"}, {"frequency_cm-1": 67, "symmetry": "E (⊥ c)", "relative_intensity": 0, "raman_active": true, "kinetic_energy": "Te 87%"}, {"frequency_cm-1": 68, "symmetry": "A2", "relative_intensity": null, "raman_active": false, "kinetic_energy": "Te 84%, Al 16%"}, {"frequency_cm-1": 70, "symmetry": "A1", "relative_intensity": null, "raman_active": true, "kinetic_energy": "Te 92%"}, {"frequency_cm-1": 73, "symmetry": "E (⊥ c)", "relative_intensity": 0, "raman_active": true, "kinetic_energy": "Te 90%"}, {"frequency_cm-1": 85, "symmetry": "E (⊥ c)", "relative_intensity": 0, "raman_active": true, "kinetic_energy": "Te 89%"}, {"frequency_cm-1": 86, "symmetry": "B1", "relative_intensity": null, "raman_active": true, "kinetic_energy": "Te 82%, Al 18%"}, {"frequency_cm-1": 94, "symmetry": "B2 (∥ c)", "relative_intensity": 0, "raman_active": true, "kinetic_energy": "Te 91%"}, {"frequency_cm-1": 108, "symmetry": "A1", "relative_intensity": null, "raman_active": true, "kinetic_energy": "Te 100%"}, {"frequency_cm-1": 112, "symmetry": "B2 (∥ c)", "relative_intensity": 0, "raman_active": true, "kinetic_energy": "Te 93%"}, {"frequency_cm-1": 122, "symmetry": "E (⊥ c)", "relative_intensity": 3, "raman_active": true, "kinetic_energy": "Te 74%, Au 25%", "motion": "stretches Au–Te"}, {"frequency_cm-1": 135, "symmetry": "A1", "relative_intensity": null, "raman_active": true, "kinetic_energy": "Te 99%"}, {"frequency_cm-1": 135, "symmetry": "A2", "relative_intensity": null, "raman_active": false, "kinetic_energy": "Te 99%"}, {"frequency_cm-1": 137, "symmetry": "B2 (∥ c)", "relative_intensity": 0, "raman_active": true, "kinetic_energy": "Te 86%", "motion": "stretches Au–Te"}, {"frequency_cm-1": 145, "symmetry": "A1", "relative_intensity": null, "raman_active": true, "kinetic_energy": "Te 100%"}, {"frequency_cm-1": 145, "symmetry": "B1", "relative_intensity": null, "raman_active": true, "kinetic_energy": "Te 100%"}, {"frequency_cm-1": 240, "symmetry": "E (⊥ c)", "relative_intensity": 55, "raman_active": true, "kinetic_energy": "Al 81%, Te 19%", "motion": "stretches Al–Te"}, {"frequency_cm-1": 265, "symmetry": "E (⊥ c)", "relative_intensity": 7, "raman_active": true, "kinetic_energy": "Al 88%", "motion": "stretches Al–Te"}, {"frequency_cm-1": 283, "symmetry": "B2 (∥ c)", "relative_intensity": 42, "raman_active": true, "kinetic_energy": "Al 86%", "motion": "stretches Al–Te"}, {"frequency_cm-1": 284, "symmetry": "A2", "relative_intensity": null, "raman_active": false, "kinetic_energy": "Al 83%, Te 17%", "motion": "stretches Al–Te"}, {"frequency_cm-1": 286, "symmetry": "B1", "relative_intensity": null, "raman_active": true, "kinetic_energy": "Al 82%, Te 18%", "motion": "stretches Al–Te"}, {"frequency_cm-1": 304, "symmetry": "E (⊥ c)", "relative_intensity": 100, "raman_active": true, "kinetic_energy": "Al 84%, Te 16%", "motion": "stretches Al–Te"}, {"frequency_cm-1": 317, "symmetry": "E (⊥ c)", "relative_intensity": 2, "raman_active": true, "kinetic_energy": "Al 92%", "motion": "stretches Al–Te"}, {"frequency_cm-1": 341, "symmetry": "E (⊥ c)", "relative_intensity": 13, "raman_active": true, "kinetic_energy": "Al 94%", "motion": "stretches Al–Te"}, {"frequency_cm-1": 352, "symmetry": "B2 (∥ c)", "relative_intensity": 34, "raman_active": true, "kinetic_energy": "Al 93%", "motion": "stretches Al–Te"}, {"frequency_cm-1": 363, "symmetry": "A1", "relative_intensity": null, "raman_active": true, "kinetic_energy": "Al 91%", "motion": "stretches Al–Te"}]}, "ground_state": {"method": "r²SCAN+rVV10", "program": "dft", "energy_above_hull_meV_per_atom": 17, "magnetic_order": "none"}, "notes_on_the_results": {"notes": ["The Born charges, as means over directions and each element's atoms, are 1.10 for Au, 2.47 for Al and −1.68 for Te. A line's dipole needn't follow from the mean Born charges, since their principal values run from −2.37 to −0.83 for Te."]}, "run_times": {"this_property": ["r²SCAN+rVV10 finite-difference Γ-point phonons with their ground state (14 atoms, 64 k-points): 3.3 min on 16 vCPUs (Intel Xeon).", "r²SCAN DFPT permittivity and Born charges with their ground state (14 atoms, 64 k-points, further k-points of its own for the field's response): 43 s on 16 vCPUs (AMD EPYC).", "Together these used 64 vCPU-minutes."]}}